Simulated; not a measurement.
{"formula": "Gd4Hf3O12", "space_group": "P-1", "property": "altermagnetism and spin splitting", "method": {"name": "r²SCAN", "program": "dft", "known_error": "Its classing of a given order agreed with a second analysis for all 137 antiferromagnets in our tests, so it is as sure as the calculated order and structure."}, "notes": ["These values belong to the calculated collinear order, which may well not be the real one, and another order would have others.", "The values leave out spin–orbit coupling.", "The remaining notes are on the crystal's structure and ground state.", "The gap in r²SCAN is typically 20 to 30% too narrow, by our tests.", "r²SCAN can choose the wrong magnetic order, or give one to a crystal that really has none."], "caution": "The crystal's structure or ground state is in some doubt; see the notes after the results.", "structure": {"cell": {"a": 6.396, "b": 6.508, "c": 12.81, "alpha": 99.17, "beta": 99.05, "gamma": 99.33}, "sites": [["Gd", "2i", 0.1164, 0.1319, 0.4005], ["Gd", "2i", 0.1909, 0.3876, 0.6822], ["Gd", "2i", 0.2071, 0.3903, 0.1811], ["Gd", "2i", 0.3561, 0.6975, 0.9493], ["Hf", "2i", 0.107, 0.1411, 0.9046], ["Hf", "2i", 0.3523, 0.669, 0.4485], ["Hf", "2i", 0.4898, 0.9923, 0.7463], ["O", "2i", 0.0612, 0.8363, 0.9618], ["O", "2i", 0.0661, 0.4095, 0.8435], ["O", "2i", 0.0943, 0.817, 0.4622], ["O", "2i", 0.0987, 0.4374, 0.3442], ["O", "2i", 0.1794, 0.0536, 0.7197], ["O", "2i", 0.1885, 0.0293, 0.2036], ["O", "2i", 0.3118, 0.3964, 0.0249], ["O", "2i", 0.3311, 0.4222, 0.533], ["O", "2i", 0.4197, 0.0736, 0.9034], ["O", "2i", 0.4294, 0.7059, 0.2974], ["O", "2i", 0.4275, 0.6852, 0.7784], ["O", "2i", 0.4832, 0.1213, 0.4099]], "relaxed_in": "r²SCAN", "starting_structure": "a guess, made by putting other elements into another crystal's structure, and relaxing or resizing it with learned potentials"}, "values": {"is_altermagnet": false, "largest_spin_moment_within_a_sphere_μB": 6.84}, "ground_state": {"method": "r²SCAN", "program": "dft", "energy_above_hull_meV_per_atom": 15, "magnetic_order": "antiferromagnetic", "kind_of_order_is_decided_in_this_method": false}, "notes_on_the_results": {"notes": ["In the calculated order, spins are opposed in all of the Gd1–Gd2 pairs at 3.53 Å and in all of the Gd3–Gd4 pairs at 3.55 Å. An element's sites are numbered as they come in the structure. The real crystal's pattern can be another.", "It isn't an altermagnet, since an inversion takes one spin's atoms to the other's, which makes the two spins' bands the same at every k-point. None of the orders that were searched is one.", "The remaining notes are on the crystal's structure and ground state.", "The crystal lies 15 meV per atom above another structure of this formula, one built by analogy with a form of Y₄Zr₃O₁₂, in space group P-1 too but with its atoms arranged differently.", "The magnetic order is undecided, since the lowest states are too close to rank with confidence."]}}